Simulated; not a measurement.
{"formula": "RaPd2S4", "space_group": "P2_1/m", "property": "effective masses", "method": {"name": "r²SCAN without spin–orbit coupling or phonons, as the bare bands' conductivity masses, averaged over each edge's carriers at 300 K", "program": "The DFT code and BoltzTraP2 26.3.1", "known_error": "In our tests against HSE06 with spin–orbit coupling, r²SCAN's mean masses were 8% off for the electrons of 12 semiconductors and 13% off for the holes of nine, which were mostly too light."}, "notes": ["A carrier's mass is the harmonic mean over directions.", "The distance to the next band is the least at one k-point, among the states within 0.1 eV of the edge.", "Coordinates of k are in the reciprocal axes of the conventional cell.", "The remaining notes are on the crystal's structure and ground state.", "Nearly all the compounds of Ra from which the hull is built are copies of like elements' compounds, so a missing competing phase is likelier than usual.", "The gap in r²SCAN is typically 20 to 30% too narrow, by our tests."], "structure": {"cell": {"a": 6.855, "b": 6.868, "c": 7.383, "beta": 110.81}, "sites": [["Ra", "2e", 0.2784, 0.25, 0.4906], ["Pd", "2a", 0, 0, 0], ["Pd", "2e", 0.5149, 0.25, 0.0106], ["S", "2e", 0.0211, 0.25, 0.7905], ["S", "2e", 0.7907, 0.25, 0.5146], ["S", "4f", 0.3655, 0.4966, 0.1362]], "relaxed_in": "r²SCAN", "starting_structure": "a guess, made by putting other elements into another crystal's structure, with its cell estimated from like compounds, by learned potentials and a fit to DFT's volumes"}, "values": {"electron_mass_mₑ": 0.97, "electron_masses_by_direction_mₑ": {"at 4° from the normal to the bc plane": 0.49, "at 4° from c": 1.7, "along b": 2.1}, "electron_density_of_states_mass_mₑ": 1.4, "effective_density_of_conduction_states_at_300_K_per_cm3": 4.3e+19, "conduction_bottom_at": "zone-boundary point k = (0.5, 0, −0.5)", "distance_to_the_next_conduction_band_eV": 0.65, "hole_mass_mₑ": 2.2, "hole_masses_by_direction_mₑ": {"at 20° from the normal to the ab plane": 1.4, "along b": 2.8, "at 20° from a": 3.2}, "hole_density_of_states_mass_mₑ": 3.8, "effective_density_of_valence_states_at_300_K_per_cm3": 1.9e+20, "valence_top_at": "zone-boundary point k = (0.5, 0, 0)", "distance_to_the_next_valence_band_eV": 0.14}, "ground_state": {"method": "r²SCAN", "program": "dft", "energy_above_hull_meV_per_atom": 0, "magnetic_order": "none"}, "run_times": {"this_property": ["r²SCAN single point with band energies, 5 runs (14 atoms, 36 k-points): from 17 s (bands at 53 k-points) to 70 s (bands at 320 k-points) on 16 vCPUs (Intel Xeon), summing to 4.0 min.", "r²SCAN single point with band energies, 2 runs (14 atoms, 36 k-points): 36 s (bands at 2 k-points) and 39 s (bands at 9 k-points) on 4 vCPUs (Intel Xeon).", "BoltzTraP2, band interpolation and Boltzmann transport (14 atoms, 6 bands, 570 irreducible k-points): 18 s on 4 vCPUs (AMD EPYC).", "Together these used 70 vCPU-minutes."]}}